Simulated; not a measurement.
{"formula": "LaMgNiSn2", "space_group": "P4/nmm", "property": "Bader charges", "method": {"name": "r²SCAN, with Bader's analysis of the density", "program": "our DFT code", "known_error": "In our tests on over 100 crystals, our DFT code's and VASP's mean charges of an element differed by 0.01 e in the median, and by about 0.3 e at most, in perchlorates, where our DFT code's match a calculation with all the electrons."}, "notes": ["Sites are numbered by element in the order of the structure's list, and are given only where an element's atoms differ by 0.05 e or more.", "A Bader charge is not an oxidation state: in a salt it's usually smaller, and in an alloy it also counts how the atoms share the space.", "Our own script averages the atoms' charges, and gives any maximum of the density on a bond between two like atoms of a non-metal or metalloid to those atoms.", "Electrons between the atoms, as in an electride, count as an atom's unless the density has a maximum there.", "The values leave out spin–orbit coupling."], "values": {"mean_charges_e": {"La": 1.48, "Mg": 1.44, "Ni": -0.63, "Sn": -1.15}, "charges_of_unlike_sites_e": {"Sn1": -0.15, "Sn2": -2.15}, "mean_basin_volumes_Å3": {"La": 24.1, "Mg": 8.0, "Ni": 16.8, "Sn": 33.5}}, "structure": {"origin_choice": 2, "cell": {"a": 4.548, "c": 11.197}, "sites": [["La", "2c", 0.25, 0.25, 0.2751], ["Mg", "2a", 0.75, 0.25, 0], ["Ni", "2c", 0.25, 0.25, 0.6103], ["Sn", "2b", 0.75, 0.25, 0.5], ["Sn", "2c", 0.25, 0.25, 0.8355]], "relaxed_in": "r²SCAN", "starting_structure": "a guess, made by putting other elements into another crystal's structure, and relaxing or resizing it with learned potentials"}, "ground_state": {"method": "r²SCAN", "program": "our DFT code", "energy_above_hull_meV_per_atom": 0, "magnetic_order": "none"}, "run_times": {"this_property": ["Our DFT code, r²SCAN single point with Bader charges (10 atoms, 384 k-points): 35 s on 4 vCPUs (AMD EPYC)."]}}